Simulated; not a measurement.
{"series": "On metals with an adatom, a metal atom takes 2 Cl and then 1 NH₃", "what_changes": "the surface", "about": "These values are gathered from the members' own records, and the series may have further members that aren't given here. A pair of members is compared in the methods that have both. The methods disagree on it if two put it in opposite orders, each by more than any stated margin, and it's otherwise too close to tell if one is within that margin. Signs are counted likewise. A percentage is null where the mean size is within the margin. Agreement between methods doesn't show that they're right.", "quantities": [{"quantity": "the energy to take up the last ligand, in eV", "methods_and_checks": ["A model of a step in thermal atomic layer etching. Materials and reagents are varied systematically, so this pair needn't be a known or workable etch. Each value is the energy of its equation's right side less the left, so a large positive one is a very unfavourable step. What isn't in square brackets is a gas. Each gas is the one written molecule, though some would condense or form dimers, as those of Al and Ga do strongly. Plane-wave PAW DFT, with no zero-point terms. Learned potentials proposed the structures, r²SCAN+rVV10 converged them, and any other method is a single point on those. RPBE has no dispersion term, so can put a state that dispersion binds, as it does a large adsorbed molecule, far too high. This sort of step hasn't been checked against measurements on surfaces."], "members": [{"member": "Co(0001) with an adatom", "note": "[Co with 2 Cl] + NH₃ → [Co with 2 Cl and 1 NH₃]. By a learned potential, the surface with 2 Cl and 1 NH₃ on its Co atom is metastable by about 0.5 eV.", "r²SCAN+rVV10": -1.27, "rev-vdW-DF2": -0.97, "RPBE": -0.54}, {"member": "Cu(111) with an adatom", "note": "One of its states wasn't found as a sound minimum, though it may have one."}, {"member": "Fe(110) with an adatom", "note": "One of its states wasn't found as a sound minimum, though it may have one."}, {"member": "Ni(111) with an adatom", "note": "[Ni with 2 Cl] + NH₃ → [Ni with 2 Cl and 1 NH₃]. By a learned potential, the surface with 2 Cl and 1 NH₃ on its Ni atom is metastable by about 0.3 eV.", "r²SCAN+rVV10": -1.12, "rev-vdW-DF2": -0.93, "RPBE": -0.44}], "agreement": {"margin": 0.03, "rev-vdW-DF2 against r²SCAN+rVV10": {"on_each_member's_sign": {"agree": 2, "disagree": 0}, "on_each_pair's_order": {"agree": 1, "disagree": 0}, "mean_difference": 0.245, "mean_absolute_difference_as_percent_of_the_mean_size": 20.5, "mean_absolute_difference_in_changes_between_members_as_percent_of_their_mean_size": 73.3}, "RPBE against r²SCAN+rVV10": {"on_each_member's_sign": {"agree": 2, "disagree": 0}, "on_each_pair's_order": {"agree": 1, "disagree": 0}, "mean_difference": 0.705, "mean_absolute_difference_as_percent_of_the_mean_size": 59.0, "mean_absolute_difference_in_changes_between_members_as_percent_of_their_mean_size": 33.3}}}, {"quantity": "the energy for the atom to leave with its ligands, in eV", "methods_and_checks": ["A model of a step in thermal atomic layer etching. Materials and reagents are varied systematically, so this pair needn't be a known or workable etch. Each value is the energy of its equation's right side less the left, so a large positive one is a very unfavourable step. What isn't in square brackets is a gas. Each gas is the one written molecule, though some would condense or form dimers, as those of Al and Ga do strongly. Plane-wave PAW DFT, with no zero-point terms. Learned potentials proposed the structures, r²SCAN+rVV10 converged them, and any other method is a single point on those. RPBE has no dispersion term, so can put a state that dispersion binds, as it does a large adsorbed molecule, far too high. This sort of step hasn't been checked against measurements on surfaces."], "members": [{"member": "Co(0001) with an adatom", "note": "[Co with 2 Cl and 1 NH₃] → [flat surface] + CoCl₂(NH₃). By a learned potential, the surface with 2 Cl and 1 NH₃ on its Co atom is metastable by about 0.5 eV.", "r²SCAN+rVV10": 3.38, "rev-vdW-DF2": 3.0, "RPBE": 1.43}, {"member": "Cu(111) with an adatom", "note": "One of its states wasn't found as a sound minimum, though it may have one."}, {"member": "Fe(110) with an adatom", "note": "One of its states wasn't found as a sound minimum, though it may have one."}, {"member": "Ni(111) with an adatom", "note": "[Ni with 2 Cl and 1 NH₃] → [flat surface] + NiCl₂(NH₃). By a learned potential, the surface with 2 Cl and 1 NH₃ on its Ni atom is metastable by about 0.3 eV.", "r²SCAN+rVV10": 3.14, "rev-vdW-DF2": 3.07, "RPBE": 1.54}], "agreement": {"margin": 0.03, "all methods but RPBE": {"on_each_member's_sign": {"agree": 2, "disagree": 0}, "on_each_pair's_order": {"agree": 0, "disagree": 1}}, "all methods": {"on_each_member's_sign": {"agree": 2, "disagree": 0}, "on_each_pair's_order": {"agree": 0, "disagree": 1}}, "rev-vdW-DF2 against r²SCAN+rVV10": {"on_each_member's_sign": {"agree": 2, "disagree": 0}, "on_each_pair's_order": {"agree": 0, "disagree": 1}, "mean_difference": -0.225, "mean_absolute_difference_as_percent_of_the_mean_size": 6.9, "mean_absolute_difference_in_changes_between_members_as_percent_of_their_mean_size": 129.2}, "RPBE against r²SCAN+rVV10": {"on_each_member's_sign": {"agree": 2, "disagree": 0}, "on_each_pair's_order": {"agree": 0, "disagree": 1}, "mean_difference": -1.77, "mean_absolute_difference_as_percent_of_the_mean_size": 54.4, "mean_absolute_difference_in_changes_between_members_as_percent_of_their_mean_size": 145.8}}}, {"quantity": "the energy of the whole removal from this site, in eV", "methods_and_checks": ["A model of a step in thermal atomic layer etching. Materials and reagents are varied systematically, so this pair needn't be a known or workable etch. Each value is the energy of its equation's right side less the left, so a large positive one is a very unfavourable step. What isn't in square brackets is a gas. Each gas is the one written molecule, though some would condense or form dimers, as those of Al and Ga do strongly. Plane-wave PAW DFT, with no zero-point terms. Learned potentials proposed the structures, r²SCAN+rVV10 converged them, and any other method is a single point on those. RPBE has no dispersion term, so can put a state that dispersion binds, as it does a large adsorbed molecule, far too high. This sort of step hasn't been checked against measurements on surfaces."], "members": [{"member": "Co(0001) with an adatom", "note": "[surface] + 2 HCl + NH₃ → [flat surface] + CoCl₂(NH₃) + H₂.", "r²SCAN+rVV10": -1.18, "rev-vdW-DF2": -0.72, "RPBE": -0.84}, {"member": "Cu(111) with an adatom", "note": "[surface] + 2 HCl + NH₃ → [flat surface] + CuCl₂(NH₃) + H₂.", "r²SCAN+rVV10": -0.81, "rev-vdW-DF2": -0.53, "RPBE": -0.58}, {"member": "Fe(110) with an adatom", "note": "[surface] + 2 HCl + NH₃ → [flat surface] + FeCl₂(NH₃) + H₂.", "r²SCAN+rVV10": -1.31, "rev-vdW-DF2": -0.99, "RPBE": -1.15}, {"member": "Ni(111) with an adatom", "note": "[surface] + 2 HCl + NH₃ → [flat surface] + NiCl₂(NH₃) + H₂.", "r²SCAN+rVV10": -1.53, "rev-vdW-DF2": -0.76, "RPBE": -0.92}], "agreement": {"margin": 0.03, "all methods but RPBE": {"on_each_member's_sign": {"agree": 4, "disagree": 0}, "on_each_pair's_order": {"agree": 5, "disagree": 1}}, "all methods": {"on_each_member's_sign": {"agree": 4, "disagree": 0}, "on_each_pair's_order": {"agree": 5, "disagree": 1}}, "rev-vdW-DF2 against r²SCAN+rVV10": {"on_each_member's_sign": {"agree": 4, "disagree": 0}, "on_each_pair's_order": {"agree": 5, "disagree": 1}, "mean_difference": 0.458, "mean_absolute_difference_as_percent_of_the_mean_size": 37.9, "mean_absolute_difference_in_changes_between_members_as_percent_of_their_mean_size": 70.3}, "RPBE against r²SCAN+rVV10": {"on_each_member's_sign": {"agree": 4, "disagree": 0}, "on_each_pair's_order": {"agree": 5, "disagree": 1}, "mean_difference": 0.335, "mean_absolute_difference_as_percent_of_the_mean_size": 27.7, "mean_absolute_difference_in_changes_between_members_as_percent_of_their_mean_size": 63.8}}}, {"quantity": "the energy of the whole removal from the bulk crystal, in eV", "methods_and_checks": ["A model of a step in thermal atomic layer etching. Materials and reagents are varied systematically, so this pair needn't be a known or workable etch. Each value is the energy of its equation's right side less the left, so a large positive one is a very unfavourable step. What isn't in square brackets is a gas. Each gas is the one written molecule, though some would condense or form dimers, as those of Al and Ga do strongly. Plane-wave PAW DFT, with no zero-point terms. Learned potentials proposed the structures, r²SCAN+rVV10 converged them, and any other method is a single point on those. RPBE has no dispersion term, so can put a state that dispersion binds, as it does a large adsorbed molecule, far too high. This sort of step hasn't been checked against measurements on surfaces."], "members": [{"member": "Co(0001) with an adatom", "note": "[Co's share of the crystal] + 2 HCl + NH₃ → CoCl₂(NH₃) + H₂. It doesn't depend on the face.", "r²SCAN+rVV10": -0.33, "rev-vdW-DF2": 0.36, "RPBE": 0.01}, {"member": "Cu(111) with an adatom", "note": "[Cu's share of the crystal] + 2 HCl + NH₃ → CuCl₂(NH₃) + H₂. It doesn't depend on the face.", "r²SCAN+rVV10": 0.16, "rev-vdW-DF2": 0.3, "RPBE": 0.14}, {"member": "Fe(110) with an adatom", "note": "[Fe's share of the crystal] + 2 HCl + NH₃ → FeCl₂(NH₃) + H₂. It doesn't depend on the face.", "r²SCAN+rVV10": -0.72, "rev-vdW-DF2": -0.16, "RPBE": -0.47}, {"member": "Ni(111) with an adatom", "note": "[Ni's share of the crystal] + 2 HCl + NH₃ → NiCl₂(NH₃) + H₂. It doesn't depend on the face.", "r²SCAN+rVV10": -0.23, "rev-vdW-DF2": 0.38, "RPBE": 0.08}], "agreement": {"margin": 0.03, "all methods but RPBE": {"on_each_member's_sign": {"agree": 2, "disagree": 2}, "on_each_pair's_order": {"agree": 3, "disagree": 2, "too_close_to_tell": 1}}, "all methods": {"on_each_member's_sign": {"agree": 2, "disagree": 2}, "on_each_pair's_order": {"agree": 3, "disagree": 2, "too_close_to_tell": 1}}, "rev-vdW-DF2 against r²SCAN+rVV10": {"on_each_member's_sign": {"agree": 2, "disagree": 2}, "on_each_pair's_order": {"agree": 3, "disagree": 2, "too_close_to_tell": 1}, "mean_difference": 0.5, "mean_absolute_difference_as_percent_of_the_mean_size": 138.9, "mean_absolute_difference_in_changes_between_members_as_percent_of_their_mean_size": 62.0}, "RPBE against r²SCAN+rVV10": {"on_each_member's_sign": {"agree": 2, "disagree": 1, "too_close_to_tell": 1}, "on_each_pair's_order": {"agree": 6, "disagree": 0}, "mean_difference": 0.22, "mean_absolute_difference_as_percent_of_the_mean_size": 63.9, "mean_absolute_difference_in_changes_between_members_as_percent_of_their_mean_size": 41.6}}}]}